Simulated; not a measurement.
{"subject": "Diffusion of H as an interstitial along the Σ5 (310)[001] symmetric tilt boundary of RuAl (CsCl type)", "series": ["Interstitials diffusing along the Σ5 (310)[001] symmetric tilt boundary of RuAl (CsCl type), in which the moving element changes", "Diffusion of H as an interstitial along grain boundaries of RuAl (CsCl type), in which the boundary changes"], "method": "Plane-wave PAW r²SCAN, at a cutoff of 510 eV, with no spin–orbit coupling, zero-point energy, tunnelling or entropy. The periodic cell has 156 sites and one defect, 8.9 Å from its images. Its size is fixed, as are the atoms at its second boundary, 12.5 Å away. The perfect crystal's cell has 128 sites, and meshes that are about as dense. A learned potential proposed the defect's forms and the hops between them, some of several atoms at once, within about 4.5 Å of the boundary. An optimiser of ours then relaxed on r²SCAN's forces the forms that might be lowest, and the forms and saddles of the lowest routes, aiming at 0.03 eV/Å, on 4 k-points and with a Gaussian smearing of 0.25 eV. Those runs had no spin. Hops in which atoms pass from site to site in a ring round the cell, or that take an antisite about half its width from the rest of the defect, were left out. Each relaxed hop was traced from end to end, in steps that move no atom by more than about 0.7 Å, so a short one may have no points but its ends and its top. No frequencies were calculated. Each energy is a single point on 26 k-points, with a search for lower electronic states, extrapolated from a smearing of 0.15 eV. There the program solves a few k-points and interpolates to the rest, and the search's trials take a coarser mesh. The other methods are such single points on r²SCAN's deciding structures, on 26 k-points, scaled to their own volume of RuAl: PBEsol (480 eV, lengths × 0.9975) and RPBE (480 eV, lengths × 1.0131). Lengths, charges and moments are r²SCAN's. A route is a chain of hops that carries H on without end, at least partly along the named direction, and its migration barrier is its highest point over that defect's lowest form. Each migration barrier counts from the lowest state in its own cell, so where the boundary binds the mover it can have a higher one than the crystal and still carry more.", "known_errors": "In random cases without a gap, a second search, twice as hard and on another potential, changed the easiest direction's value by 0.03 eV on average (2% of the mean value), and by over 0.1 eV in 4 of 32, and the other direction's by 0.02 eV on average (1% of the mean value), and by over 0.1 eV in 3 of 32. In tests, mostly of metals' grain boundaries, a new search in a cell of about twice the area changed the easiest direction's value by 0.15 eV on average (8% of the mean value), and by over 0.1 eV in 7 of 12, and the other direction's by 0.13 eV on average (6% of the mean value), and by over 0.1 eV in 3 of 11. One ordered boundary or interface at 0 K isn't a real one, which is more disordered and has many routes.", "lab_check": "Too few measurements could be compared to pass or fail our migration barriers in conducting compounds. The mean error of r²SCAN was 1.56 eV for 3 loosely measured activation energies of guests in films of TiN (205% of their size, with all of ours too high). Such measurements disagree widely, and a film may have open gaps between its grains.", "clean_boundary": {"method": "r²SCAN", "crystal": "CsCl type", "sigma": 5, "disorientation_deg": 36.87, "energy_J_m2": 1.424, "excess_volume_A": 0.25, "work_of_separation_J_m2": 3.66, "roomiest_hole_radius_A": 2.05, "roomiest_hole_radius_in_the_bulk_A": 1.67, "repeat_in_coincidence_cells": 1, "found_by": "A search of 759 trials on interatomic potentials, ranked by the learned PET-MAD, varied the grains' slide, the boundary's number of atoms and its repeat, at the crystal's composition. r²SCAN relaxed the lowest candidates, and this is the lowest of those that ended soundly, or the simplest that ties with it."}, "in_the_perfect_crystal": [{"defect": "H as an interstitial", "searched": {"PET-MAD": {"starts": 19, "forms": 1, "paths": 26}, "r²SCAN": {"forms": 1, "paths": 1, "further_tops_looked_at": 5}}, "forms": [{"form": "A", "H": {"neighbours_A": {"Ru": [1.67, 1.67], "Al": [1.84, 1.84]}, "next_atom_beyond_those_A": 2.61, "Voronoi_volume_A3": 7.5, "Bader_charge_e": -0.55}, "over_the_lowest_form_eV": {"r²SCAN": 0.0}}], "main_hops": [{"hop": 1, "between_forms": ["A", "A"], "atoms_that_move_A": [["H", 2.98]], "H_at_the_top": {"neighbours_A": {"Ru": [1.68, 2.09, 2.1], "Al": [1.77, 1.77]}, "next_atom_beyond_those_A": 2.53, "Voronoi_volume_A3": 7.5, "Bader_charge_e": -0.6}, "top_over_its_two_ends_eV": {"r²SCAN": [0.2, 0.2]}, "top_over_the_lowest_form_eV": {"r²SCAN": 0.2}}], "lowest_route_in_any_direction": {"hops_in_a_repeat": 1, "repeat_A": 2.98, "highest_hop": 1, "migration_barrier_eV": {"r²SCAN": 0.2, "PBEsol": 0.19, "RPBE": 0.19}}}], "at_the_boundary": [{"defect": "H as an interstitial", "searched": {"PET-MAD": {"starts": 176, "forms": 62, "paths": 627}, "r²SCAN": {"forms": 12, "paths": 8, "further_tops_looked_at": 21}}, "forms": [{"form": "A", "H": {"height_A": 0.18, "neighbours_A": {"Ru": [1.85, 1.86, 1.86, 1.86]}, "next_atom_beyond_those_A": 2.76, "Voronoi_volume_A3": 9.6, "Bader_charge_e": -0.26}, "over_the_lowest_form_eV": {"r²SCAN": 0.0}}, {"form": "B", "H": {"height_A": 0.73, "neighbours_A": {"Ru": [1.78, 1.79, 1.83], "Al": [2.01]}, "next_atom_beyond_those_A": 2.37, "Voronoi_volume_A3": 8.2, "Bader_charge_e": -0.35}, "over_the_lowest_form_eV": {"r²SCAN": 0.32}}, {"form": "C", "H": {"height_A": 4.88, "neighbours_A": {"Ru": [1.68, 1.68], "Al": [1.84, 1.85]}, "next_atom_beyond_those_A": 2.63, "Voronoi_volume_A3": 7.6, "Bader_charge_e": -0.53}, "over_the_lowest_form_eV": {"r²SCAN": 0.43}}, {"form": "D", "H": {"height_A": 4.45, "neighbours_A": {"Ru": [1.66, 1.68], "Al": [1.91, 1.91]}, "next_atom_beyond_those_A": 2.44, "Voronoi_volume_A3": 7.6, "Bader_charge_e": -0.52}, "over_the_lowest_form_eV": {"r²SCAN": 0.44}}, {"form": "E", "H": {"height_A": 4.27, "neighbours_A": {"Ru": [1.68, 1.68], "Al": [1.86, 1.86]}, "next_atom_beyond_those_A": 2.48, "Voronoi_volume_A3": 7.5, "Bader_charge_e": -0.54}, "over_the_lowest_form_eV": {"r²SCAN": 0.5}}, {"form": "F", "H": {"height_A": 3.93, "neighbours_A": {"Ru": [1.65, 1.69], "Al": [1.84, 1.84]}, "next_atom_beyond_those_A": 2.7, "Voronoi_volume_A3": 7.7, "Bader_charge_e": -0.54}, "over_the_lowest_form_eV": {"r²SCAN": 0.54}}, {"form": "G", "H": {"height_A": 4.51, "neighbours_A": {"Ru": [1.69, 1.69], "Al": [1.8, 1.81]}, "next_atom_beyond_those_A": 2.59, "Voronoi_volume_A3": 7.4, "Bader_charge_e": -0.56}, "over_the_lowest_form_eV": {"r²SCAN": 0.58}}], "main_hops": [{"hop": 1, "between_forms": ["A", "B"], "atoms_that_move_A": [["H", 1.8]], "H_at_the_top": {"height_A": 0.84, "neighbours_A": {"Ru": [1.75, 1.8, 2.14, 2.15], "Al": [1.96]}, "next_atom_beyond_those_A": 2.59, "Voronoi_volume_A3": 8.4, "Bader_charge_e": -0.33}, "top_over_its_two_ends_eV": {"r²SCAN": [0.37, 0.06]}, "top_over_the_lowest_form_eV": {"r²SCAN": 0.37}}, {"hop": 2, "between_forms": ["D", "E"], "atoms_that_move_A": [["H", 2.06]], "H_at_the_top": {"height_A": 4.61, "neighbours_A": {"Ru": [1.67, 2.09, 2.15], "Al": [1.79, 1.79]}, "next_atom_beyond_those_A": 2.67, "Voronoi_volume_A3": 7.7, "Bader_charge_e": -0.57}, "top_over_its_two_ends_eV": {"r²SCAN": [0.23, 0.17]}, "top_over_the_lowest_form_eV": {"r²SCAN": 0.67}}, {"hop": 3, "between_forms": ["C", "G"], "atoms_that_move_A": [["H", 1.5]], "H_at_the_top": {"height_A": 4.6, "neighbours_A": {"Ru": [1.72, 2.02, 2.12], "Al": [1.76, 1.77]}, "next_atom_beyond_those_A": 2.42, "Voronoi_volume_A3": 7.4, "Bader_charge_e": -0.6}, "top_over_its_two_ends_eV": {"r²SCAN": [0.25, 0.09]}, "top_over_the_lowest_form_eV": {"r²SCAN": 0.67}}, {"hop": 4, "between_forms": ["D", "F"], "atoms_that_move_A": [["H", 1.9]], "H_at_the_top": {"height_A": 4.58, "neighbours_A": {"Ru": [1.66], "Al": [1.76, 1.76]}, "next_atom_beyond_those_A": 2.12, "Voronoi_volume_A3": 7.6, "Bader_charge_e": -0.6}, "top_over_its_two_ends_eV": {"r²SCAN": [0.27, 0.17]}, "top_over_the_lowest_form_eV": {"r²SCAN": 0.7}}, {"hop": 5, "between_forms": ["G", "E"], "atoms_that_move_A": [["H", 2.81]], "H_at_the_top": {"height_A": 4.92, "neighbours_A": {"Ru": [1.67], "Al": [1.76, 1.76]}, "next_atom_beyond_those_A": 2.13, "Voronoi_volume_A3": 7.6, "Bader_charge_e": -0.59}, "top_over_its_two_ends_eV": {"r²SCAN": [0.14, 0.23]}, "top_over_the_lowest_form_eV": {"r²SCAN": 0.73}}], "lowest_route_along_[001]": {"hops_in_a_repeat": 2, "repeat_A": {"[001]": 2.98, "[1-30]": 0.0}, "highest_hop": 1, "migration_barrier_eV": {"r²SCAN": 0.37, "PBEsol": 0.36, "RPBE": 0.35}}, "lowest_route_along_[1-30]": {"hops_in_a_repeat": 7, "repeat_A": {"[001]": 2.98, "[1-30]": 9.43}, "highest_hop": 5, "migration_barrier_eV": {"r²SCAN": 0.73, "PBEsol": 0.76, "RPBE": 0.72}}}], "result": {"in the perfect crystal": {"migration_barrier_eV": {"r²SCAN": 0.2, "PBEsol": 0.19, "RPBE": 0.19}}, "along [001]": {"migration_barrier_eV": {"r²SCAN": 0.37, "PBEsol": 0.36, "RPBE": 0.35}}, "along [1-30]": {"migration_barrier_eV": {"r²SCAN": 0.73, "PBEsol": 0.76, "RPBE": 0.72}}, "segregation_energy_eV_negative_if_bound": {"r²SCAN": -0.45, "PBEsol": -0.51, "RPBE": -0.46}, "easiest_top_over_the_lowest_state_in_the_perfect_crystal_eV": {"r²SCAN": -0.08, "PBEsol": -0.15, "RPBE": -0.11}, "easiest_direction_less_the_perfect_crystal_eV": {"r²SCAN": 0.18, "PBEsol": 0.18, "RPBE": 0.16}, "agreement": "The methods agree on the sign. In r²SCAN, PBEsol and RPBE the migration barrier is higher along the boundary. They span 0.02 eV, or 11% of the largest.", "with_the_segregation_energy_counted": {"about": "That difference plus the segregation energy is the change in the activation energy of the flux that this defect carries, while it's dilute and in equilibrium with the perfect crystal. A strongly bound one soon fills its sites, and then gains less. Another defect may carry more.", "easiest_direction_less_the_perfect_crystal_eV": {"r²SCAN": -0.27, "PBEsol": -0.33, "RPBE": -0.3}, "agreement": "The methods agree on the sign. In r²SCAN, PBEsol and RPBE that flux has a lower activation energy along the boundary. They span 0.06 eV, or 18% of the largest."}, "log10_rates": {"about": "The common logarithm of (kT/h) exp(−E/kT), per second, with that migration barrier as E. The prefactor is assumed, and entropies and correlation are left out, so it may be off by a few powers of ten. It's for a defect that is already there.", "at_100_C": {"easiest direction": {"r²SCAN": 7.9, "PBEsol": 8.0, "RPBE": 8.2, "spread": 0.3}, "perfect crystal": {"r²SCAN": 10.2, "PBEsol": 10.3, "RPBE": 10.3, "spread": 0.1}}, "at_400_C": {"easiest direction": {"r²SCAN": 10.4, "PBEsol": 10.5, "RPBE": 10.5, "spread": 0.1}, "perfect crystal": {"r²SCAN": 11.6, "PBEsol": 11.7, "RPBE": 11.7, "spread": 0.1}}}}, "structures": {"of": "H as an interstitial, at the boundary, relaxed in r²SCAN", "cell_A": [[8.9491, 0.0, 0.0], [0.0, 9.4332, 0.0], [0.0, 0.0, 25.0331]], "boundary_at_z_A": 12.52, "symbols": "Ru Al Ru Al Al Ru Al Ru Ru Al Ru Al Al Ru Al Ru Ru Al Ru Al Al Ru Al Ru Ru Al Al Ru Ru Al Ru Al Al Ru Al Ru Ru Al Al Ru Al Ru Al Ru Al Ru Ru Al Ru Al Ru Al Al Ru Ru Al Ru Al Al Ru Al Ru Ru Al Al Ru Al Ru Ru Al Al Ru Ru Al Ru Al Al Ru Al Ru Ru Al Al Ru Al Ru Al Ru Al Ru Ru Al Ru Al Ru Al Al Ru Ru Al Ru Al Al Ru Al Ru Ru Al Al Ru Al Ru Ru Al Al Ru Ru Al Ru Al Al Ru Al Ru Ru Al Al Ru Al Ru Al Ru Al Ru Ru Al Ru Al Ru Al Al Ru Ru Al Ru Al Al Ru Al Ru Ru Al Al Ru Al Ru H", "lowest_form_A": [[1.49, 8.68, 0.61], [0.0, 4.1, 0.86], [1.49, 5.92, 1.69], [0.0, 0.98, 1.96], [0.0, 8.63, 23.53], [1.49, 3.82, 23.87], [0.0, 1.79, 24.47], [0.0, 6.54, 24.73], [4.47, 8.68, 0.61], [2.98, 4.1, 0.86], [4.47, 5.92, 1.69], [2.98, 0.98, 1.96], [2.98, 8.63, 23.53], [4.47, 3.82, 23.87], [2.98, 1.79, 24.47], [2.98, 6.54, 24.73], [7.46, 8.68, 0.61], [5.97, 4.1, 0.86], [7.46, 5.92, 1.69], [5.97, 0.98, 1.96], [5.97, 8.63, 23.53], [7.46, 3.82, 23.87], [5.97, 1.79, 24.47], [5.97, 6.54, 24.73], [1.49, 2.96, 2.54], [0.0, 7.75, 2.63], [0.0, 4.81, 3.62], [1.49, 0.11, 3.69], [1.49, 6.72, 4.48], [0.0, 2.04, 4.54], [1.49, 3.88, 5.48], [0.0, 8.56, 5.54], [-0.0, 5.81, 6.36], [1.49, 1.05, 6.43], [-0.0, 2.9, 7.38], [1.49, 7.64, 7.4], [1.49, 4.85, 8.22], [0.0, 0.13, 8.3], [0.0, 6.63, 9.29], [1.49, 2.0, 9.33], [0.01, 3.98, 9.97], [1.49, 8.5, 10.18], [-0.0, 0.82, 11.01], [1.49, 5.63, 11.33], [0.01, 7.67, 11.97], [-0.2, 2.95, 12.14], [1.5, 0.6, 13.11], [0.0, 5.31, 13.37], [1.49, 3.49, 14.2], [-0.0, 8.42, 14.49], [1.49, 6.45, 15.07], [0.01, 1.66, 15.15], [0.01, 4.6, 16.14], [1.49, 9.31, 16.21], [1.49, 2.7, 17.01], [0.0, 7.38, 17.06], [1.49, 5.54, 18.01], [0.0, 0.86, 18.07], [0.0, 3.62, 18.89], [1.49, 8.38, 18.95], [0.0, 6.53, 19.92], [1.49, 1.8, 19.93], [1.49, 4.6, 20.76], [0.0, 9.31, 20.82], [0.0, 2.82, 21.82], [1.49, 7.44, 21.87], [0.0, 5.48, 22.53], [1.49, 0.95, 22.7], [4.47, 2.96, 2.54], [2.98, 7.75, 2.63], [2.98, 4.81, 3.62], [4.47, 0.11, 3.68], [4.47, 6.72, 4.48], [2.98, 2.04, 4.54], [4.48, 3.88, 5.48], [2.98, 8.56, 5.54], [2.99, 5.81, 6.36], [4.48, 1.05, 6.43], [2.99, 2.9, 7.38], [4.48, 7.64, 7.41], [4.48, 4.84, 8.23], [2.99, 0.13, 8.3], [2.98, 6.63, 9.29], [4.47, 2.01, 9.36], [2.98, 3.98, 9.97], [4.48, 8.49, 10.18], [2.99, 0.82, 11.01], [4.47, 5.63, 11.34], [2.98, 7.67, 11.97], [3.18, 2.95, 12.14], [4.5, 0.73, 13.15], [2.99, 5.31, 13.37], [4.49, 3.49, 14.26], [2.99, 8.42, 14.49], [4.47, 6.45, 15.07], [2.98, 1.66, 15.15], [2.97, 4.6, 16.14], [4.48, 9.31, 16.22], [4.48, 2.7, 17.02], [2.98, 7.38, 17.06], [4.47, 5.54, 18.01], [2.98, 0.86, 18.07], [2.98, 3.62, 18.89], [4.47, 8.38, 18.95], [2.98, 6.53, 19.91], [4.47, 1.8, 19.93], [4.47, 4.6, 20.76], [2.98, 9.31, 20.82], [2.98, 2.82, 21.82], [4.47, 7.44, 21.87], [2.98, 5.48, 22.53], [4.47, 0.95, 22.7], [7.46, 2.96, 2.54], [5.97, 7.75, 2.63], [5.97, 4.81, 3.62], [7.46, 0.11, 3.68], [7.46, 6.72, 4.48], [5.97, 2.04, 4.54], [7.46, 3.88, 5.48], [5.97, 8.56, 5.55], [5.97, 5.81, 6.36], [7.46, 1.05, 6.43], [5.97, 2.9, 7.39], [7.46, 7.64, 7.41], [7.45, 4.84, 8.23], [5.97, 0.13, 8.3], [5.97, 6.62, 9.3], [7.46, 2.01, 9.36], [5.97, 3.96, 10.02], [7.46, 8.49, 10.18], [5.97, 0.81, 11.01], [7.46, 5.63, 11.34], [5.97, 7.67, 11.97], [5.97, 2.9, 12.24], [7.44, 0.73, 13.15], [5.97, 5.33, 13.38], [7.45, 3.49, 14.26], [5.97, 8.43, 14.49], [7.46, 6.45, 15.07], [5.97, 1.65, 15.17], [5.97, 4.61, 16.16], [7.46, 9.31, 16.22], [7.46, 2.7, 17.02], [5.97, 7.38, 17.07], [7.46, 5.54, 18.01], [5.97, 0.86, 18.08], [5.97, 3.63, 18.9], [7.46, 8.38, 18.95], [5.97, 6.53, 19.91], [7.46, 1.8, 19.93], [7.46, 4.6, 20.76], [5.97, 9.31, 20.82], [5.97, 2.82, 21.82], [7.46, 7.44, 21.87], [5.97, 5.48, 22.53], [7.46, 0.95, 22.7], [1.49, 2.41, 12.69]], "top_of_the_easiest_route_A": [[1.49, 8.68, 0.61], [0.0, 4.1, 0.86], [1.49, 5.92, 1.69], [0.0, 0.98, 1.96], [0.0, 8.63, 23.53], [1.49, 3.82, 23.87], [0.0, 1.79, 24.47], [0.0, 6.54, 24.73], [4.47, 8.68, 0.61], [2.98, 4.1, 0.86], [4.47, 5.92, 1.69], [2.98, 0.98, 1.96], [2.98, 8.63, 23.53], [4.47, 3.82, 23.87], [2.98, 1.79, 24.47], [2.98, 6.54, 24.73], [7.46, 8.68, 0.61], [5.97, 4.1, 0.86], [7.46, 5.92, 1.69], [5.97, 0.98, 1.96], [5.97, 8.63, 23.53], [7.46, 3.82, 23.87], [5.97, 1.79, 24.47], [5.97, 6.54, 24.73], [1.49, 2.96, 2.54], [0.0, 7.75, 2.63], [0.0, 4.81, 3.62], [1.49, 0.11, 3.68], [1.49, 6.72, 4.48], [0.0, 2.04, 4.53], [1.5, 3.88, 5.48], [0.0, 8.56, 5.54], [0.0, 5.81, 6.35], [1.5, 1.05, 6.42], [0.0, 2.9, 7.37], [1.5, 7.64, 7.4], [1.51, 4.85, 8.21], [0.0, 0.12, 8.29], [0.01, 6.63, 9.28], [1.5, 2.0, 9.32], [0.02, 3.98, 9.93], [1.5, 8.5, 10.18], [0.01, 0.83, 10.99], [1.48, 5.61, 11.33], [0.02, 7.67, 11.96], [-0.17, 3.0, 12.09], [1.52, 0.57, 13.09], [-0.01, 5.32, 13.38], [1.47, 3.47, 14.16], [-0.01, 8.42, 14.5], [1.49, 6.44, 15.07], [-0.01, 1.67, 15.28], [0.0, 4.59, 16.14], [1.5, 9.3, 16.21], [1.5, 2.7, 17.02], [0.0, 7.38, 17.07], [1.49, 5.54, 18.01], [0.0, 0.86, 18.08], [0.0, 3.62, 18.9], [1.49, 8.38, 18.96], [0.0, 6.53, 19.91], [1.49, 1.8, 19.93], [1.49, 4.6, 20.77], [-0.0, 9.31, 20.82], [-0.0, 2.82, 21.82], [1.49, 7.44, 21.87], [-0.0, 5.48, 22.54], [1.49, 0.95, 22.7], [4.47, 2.96, 2.54], [2.98, 7.75, 2.63], [2.99, 4.81, 3.62], [4.48, 0.11, 3.68], [4.48, 6.73, 4.48], [2.99, 2.04, 4.53], [4.48, 3.88, 5.48], [2.99, 8.56, 5.54], [3.0, 5.81, 6.35], [4.48, 1.05, 6.43], [3.0, 2.9, 7.38], [4.48, 7.64, 7.4], [4.48, 4.84, 8.23], [2.99, 0.12, 8.3], [2.99, 6.63, 9.29], [4.48, 2.0, 9.36], [2.98, 3.96, 9.99], [4.48, 8.49, 10.19], [2.99, 0.82, 11.01], [4.47, 5.62, 11.35], [2.98, 7.66, 11.96], [3.1, 2.93, 12.18], [4.5, 0.75, 13.14], [2.97, 5.31, 13.38], [4.48, 3.49, 14.25], [2.99, 8.41, 14.49], [4.47, 6.45, 15.06], [2.97, 1.66, 15.14], [2.96, 4.6, 16.13], [4.47, 9.31, 16.21], [4.47, 2.7, 17.01], [2.98, 7.38, 17.06], [4.47, 5.54, 18.01], [2.98, 0.86, 18.07], [2.98, 3.63, 18.9], [4.47, 8.37, 18.95], [2.98, 6.53, 19.91], [4.47, 1.8, 19.93], [4.47, 4.6, 20.77], [2.98, 9.31, 20.82], [2.98, 2.82, 21.82], [4.47, 7.44, 21.87], [2.98, 5.48, 22.54], [4.47, 0.95, 22.7], [7.46, 2.96, 2.54], [5.97, 7.75, 2.63], [5.97, 4.81, 3.62], [7.46, 0.11, 3.68], [7.46, 6.72, 4.48], [5.97, 2.04, 4.53], [7.46, 3.88, 5.48], [5.97, 8.56, 5.54], [5.96, 5.81, 6.36], [7.46, 1.05, 6.42], [5.97, 2.9, 7.38], [7.46, 7.64, 7.4], [7.45, 4.85, 8.22], [5.97, 0.13, 8.3], [5.97, 6.63, 9.29], [7.47, 2.01, 9.35], [5.98, 3.96, 10.01], [7.47, 8.49, 10.19], [5.98, 0.82, 11.02], [7.47, 5.62, 11.33], [5.97, 7.66, 11.96], [5.95, 2.92, 12.22], [7.46, 0.75, 13.15], [5.98, 5.32, 13.38], [7.44, 3.49, 14.25], [5.97, 8.43, 14.48], [7.46, 6.45, 15.08], [5.97, 1.66, 15.18], [5.97, 4.61, 16.15], [7.45, 9.3, 16.22], [7.44, 2.71, 17.05], [5.96, 7.38, 17.07], [7.46, 5.54, 18.02], [5.96, 0.86, 18.08], [5.95, 3.63, 18.91], [7.46, 8.38, 18.96], [5.96, 6.53, 19.91], [7.45, 1.8, 19.94], [7.46, 4.6, 20.77], [5.96, 9.31, 20.82], [5.96, 2.82, 21.82], [7.46, 7.44, 21.87], [5.96, 5.48, 22.54], [7.46, 0.95, 22.7], [0.34, 1.83, 13.36]]}, "run_times": ["search for forms and paths on the learned potential PET-MAD (157 atoms): 4,519 s on 16 vCPUs (Intel Xeon).", "r²SCAN relaxations of forms, paths and saddles in the DFT code, 32 runs (129 to 157 atoms): 80 to 4,398 s each on 8 vCPUs (AMD EPYC, Intel Xeon).", "search for forms and paths on the learned potential PET-MAD, 10 runs (129 to 157 atoms): 3 to 672 s each on 8 vCPUs (AMD EPYC, Intel Xeon).", "r²SCAN single point, with a search for lower electronic states, in the DFT code, 15 runs (129 to 157 atoms): 40 to 56 s each on one H100.", "PBEsol stresses of the perfect crystal, for its lattice, in the DFT code (2 atoms): 5 s on 16 vCPUs (AMD EPYC).", "PBEsol single point, with a search for lower electronic states, in the DFT code, 7 runs (129 to 157 atoms): 22 to 34 s each on one H100.", "RPBE stresses of the perfect crystal, for its lattice, in the DFT code (2 atoms): 5 s on 16 vCPUs (AMD EPYC).", "RPBE single point, with a search for lower electronic states, in the DFT code, 7 runs (129 to 157 atoms): 21 to 27 s each on one H100.", "r²SCAN single point, with a search for lower electronic states, in the DFT code (128 atoms): 307 s on 16 vCPUs (AMD EPYC).", "PBEsol single point, with a search for lower electronic states, in the DFT code (128 atoms): 22 s on one H200.", "RPBE single point, with a search for lower electronic states, in the DFT code (128 atoms): 21 s on one H200."]}